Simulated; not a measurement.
{"formula": "CaInNbO5", "space_group": "C2/c", "property": "orbital make-up of the electronic states", "method": {"name": "r²SCAN, with Löwdin's projections of the states", "program": "our DFT code", "known_error": "In our tests on 61 crystals, our DFT code and VASP agreed within 0.05 eV on a centre and 1 point on a share nine times in ten, but another choice of orbitals often changes a share by 10 to 60% of itself, and typically moves a centre by 0.1 eV, or by 0.3 for an early metal's d and 0.7 for a metal's p."}, "notes": ["Our DFT code projects the states on free atoms' orbitals, made orthogonal by Löwdin's method, and our own script averages over energy, so counts and shares are approximate.", "A shell's centre is the mean energy of the middle 80% of its filled states, over all its element's atoms, and its marks are the means around their 10% and 90% points. Its count includes its share of the bonds, so a formally empty shell has one too.", "What a shell has below the lowest energy that is counted, as in the 2s bands of N, O and F, is left out, so its count can be short.", "Energies are from the valence-band top, and states are counted down to −12 eV, or −17 for In 5s. A shell may have gaps between its marks, so its centre is a mean and needn't be a level. Weight in a distant band can pull a mark far out, and the centre too.", "The shares of the highest filled and the lowest empty state are means over any states that are degenerate with them. Those within 0.3 eV can differ, since a flatter band nearby can outweigh that state.", "The rest of the states lies in shells that aren't named, such as most elements' outer s, or in no orbital, as between the atoms. At the lowest empty state it is so large that the named shells are a poor description. Most metals' empty p shells aren't projected on, so their neighbours' counts and shares take in part of that weight.", "The empty d shell of Ca is projected on for the shares, and not for the counts.", "The d shell of Ca is wide enough to take in part of the neighbours' states, so its weight in the filled states can be too high.", "These states are calculated without spin–orbit coupling, which would split In 5p.", "The remaining notes are on the crystal's structure and ground state.", "In a wide-gap oxide of Ti, V, Nb, Ta, Mo or W, the gap in r²SCAN is typically 0 to 15% below the measured edge of absorption, by our tests."], "caution": "The crystal's structure or ground state is in some doubt; see the notes after the results.", "structure": {"cell": {"a": 7.721, "b": 9.15, "c": 7.783, "beta": 118.81}, "sites": [["Ca", "4e", 0, 0.3047, 0.25], ["In", "4e", 0, 0.663, 0.25], ["Nb", "4a", 0, 0, 0], ["O", "4e", 0, 0.0415, 0.25], ["O", "8f", 0.0144, 0.2178, 0.5366], ["O", "8f", 0.2092, 0.498, 0.8632]], "relaxed_in": "r²SCAN", "starting_structure": "a guess, made by putting other elements into a known structure and scaling its cell"}, "values": {"filled_shells": {"In 5s": {"electrons_per_atom": 0.6, "centre_eV": -4.93, "lower_mark_eV": -8.3, "upper_mark_eV": -2.7}, "In 5p": {"electrons_per_atom": 0.7, "centre_eV": -2.9, "lower_mark_eV": -4.2, "upper_mark_eV": -1.3}, "Nb 4d": {"electrons_per_atom": 2.5, "centre_eV": -3.54, "lower_mark_eV": -5.0, "upper_mark_eV": -2.1}, "O 2p": {"electrons_per_atom": 5.0, "centre_eV": -2.03, "lower_mark_eV": -4.2, "upper_mark_eV": -0.6}}, "shares_within_0.3_eV_of_the_valence_band_top_percent": {"O 2p": 97, "Ca 3d": 1, "In 5p": 1, "the rest": 1}, "shares_within_0.3_eV_of_the_conduction_band_bottom_percent": {"Nb 4d": 28, "In 5s": 26, "O 2p": 13, "Ca 3d": 3, "In 5p": 2, "the rest": 28}, "shares_of_the_highest_filled_state_percent": {"O 2p": 98, "Ca 3d": 1, "the rest": 1}, "shares_of_the_lowest_empty_state_percent": {"In 5s": 29, "Nb 4d": 12, "O 2p": 11, "Ca 3d": 3, "In 5p": 1, "the rest": 44}}, "ground_state": {"method": "r²SCAN", "program": "our DFT code", "energy_above_hull_meV_per_atom": 144, "magnetic_order": "none"}, "notes_on_the_results": {"notes": ["The remaining notes are on the crystal's structure and ground state.", "The crystal's relaxation moved far from the starting structure."]}, "run_times": {"this_property": ["Our DFT code, r²SCAN single point with density of states, 2 runs (16 atoms, 100 k-points, 800-point k-mesh for the density of states): 30 to 34 s each on 16 vCPUs (AMD EPYC).", "Of these, the runs added for the analysis of the shells (methods run: r²SCAN) used 9.1 vCPU-minutes.", "Of these, the runs added for the analysis of the band edges (methods run: r²SCAN) used 8.0 vCPU-minutes.", "A calculation may also rest on runs that weren't added for it."]}}